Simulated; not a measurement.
{"series": "Pairs of In on a site of Ga with a defect on a site of N in wurtzite GaN, at the charge +2", "what_changes": "the partner", "about": "These values are gathered from the members' own records, and the series may have further members that aren't given here. A pair of members is compared in the methods that have both. The methods disagree on it if two put it in opposite orders, each by more than any stated margin, and it's otherwise too close to tell if one is within that margin. Signs are counted likewise. A percentage is null where the mean size is within the margin. Agreement between methods doesn't show that they're right.", "quantities": [{"quantity": "the relaxation volume with the Fermi level tied to the conduction band's edge, in Å³", "methods_and_checks": ["Plane-wave PAW DFT, from supercells' stresses, with each method on its own lattice. Against measurements, and as a share of their mean size, HSE06 missed the volumes of 12 dopants in Si, Ge, GaAs and diamond by 20% on average, the pressure shifts of 16 levels in Si, Ge, GaAs and InP by 19%, and the traceless dipoles of 6 defects in Si and diamond by 26%, with every clear sign right. Most of those levels' shifts are largely the band's own. No other host was checked, and so no oxide or nitride."], "members": [{"member": "F on a site of N", "HSE06": 25.4, "DD-r²SCAN": 24.7, "r²SCAN": 24.9}, {"member": "a vacancy of N", "HSE06": 23.0, "DD-r²SCAN": 22.4, "r²SCAN": 22.1}], "agreement": {"margin": 0.7, "all methods": {"on_each_member's_sign": {"agree": 2, "disagree": 0}, "on_each_pair's_order": {"agree": 1, "disagree": 0}}, "DD-r²SCAN against HSE06": {"on_each_member's_sign": {"agree": 2, "disagree": 0}, "on_each_pair's_order": {"agree": 1, "disagree": 0}, "mean_difference": -0.65, "mean_absolute_difference_as_percent_of_the_mean_size": 2.7, "mean_absolute_difference_in_changes_between_members_as_percent_of_their_mean_size": 4.2}, "r²SCAN against HSE06": {"on_each_member's_sign": {"agree": 2, "disagree": 0}, "on_each_pair's_order": {"agree": 1, "disagree": 0}, "mean_difference": -0.7, "mean_absolute_difference_as_percent_of_the_mean_size": 2.9, "mean_absolute_difference_in_changes_between_members_as_percent_of_their_mean_size": 16.7}}}]}